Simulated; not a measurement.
{"series": "Pairs of Li on a site of Zn with a defect on a site of O in wurtzite ZnO, at the charge -1", "what_changes": "the partner", "about": "These values are gathered from the members' own records, and the series may have further members that aren't given here. A pair of members is compared in the methods that have both. The methods disagree on it if two put it in opposite orders, each by more than any stated margin, and it's otherwise too close to tell if one is within that margin. Signs are counted likewise. A percentage is null where the mean size is within the margin. Agreement between methods doesn't show that they're right.", "quantities": [{"quantity": "the relaxation volume with the Fermi level tied to the valence band's edge, in Å³", "methods_and_checks": ["Plane-wave PAW DFT, from supercells' stresses, with each method on its own lattice. Against measurements, and as a share of their mean size, HSE06 missed the volumes of 12 dopants in Si, Ge, GaAs and diamond by 20% on average, the pressure shifts of 16 levels in Si, Ge, GaAs and InP by 19%, and the traceless dipoles of 6 defects in Si and diamond by 26%, with every clear sign right. Most of those levels' shifts are largely the band's own. No other host was checked, and so no oxide or nitride."], "members": [{"member": "N on a site of O", "HSE06": -0.6, "DD-r²SCAN": -0.8, "r²SCAN": -1.7}, {"member": "S on a site of O", "HSE06": 7.8, "DD-r²SCAN": 7.6, "r²SCAN": 7.0}, {"member": "a vacancy of O", "HSE06": -9.4, "DD-r²SCAN": -9.9, "r²SCAN": -11.3}], "agreement": {"margin": 0.7, "all methods": {"on_each_member's_sign": {"agree": 2, "disagree": 0, "too_close_to_tell": 1}, "on_each_pair's_order": {"agree": 3, "disagree": 0}}, "DD-r²SCAN against HSE06": {"on_each_member's_sign": {"agree": 2, "disagree": 0, "too_close_to_tell": 1}, "on_each_pair's_order": {"agree": 3, "disagree": 0}, "mean_difference": -0.3, "mean_absolute_difference_as_percent_of_the_mean_size": 5.1, "mean_absolute_difference_in_changes_between_members_as_percent_of_their_mean_size": 1.7}, "r²SCAN against HSE06": {"on_each_member's_sign": {"agree": 2, "disagree": 0, "too_close_to_tell": 1}, "on_each_pair's_order": {"agree": 3, "disagree": 0}, "mean_difference": -1.27, "mean_absolute_difference_as_percent_of_the_mean_size": 21.3, "mean_absolute_difference_in_changes_between_members_as_percent_of_their_mean_size": 6.4}}}]}